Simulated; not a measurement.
{"formula": "LaY3Al4O12", "space_group": "R32", "property": "elastic stiffness", "method": {"name": "r²SCAN, from the stresses under small strains with the atoms relaxed, at 0 K", "program": "dft", "known_error": "In our tests of r²SCAN on semiconductors and insulators without moments, the bulk modulus was typically 6% from the measured one (167 crystals), and the shear modulus 4%, mostly too high (57)."}, "notes": ["The remaining notes are on the crystal's structure and ground state.", "The gap in r²SCAN is typically 20 to 30% too narrow, by our tests."], "caution": "Some of these results are doubtful; see the notes after them.", "values": {"bulk_modulus_GPa": null, "shear_modulus_GPa": null, "young_modulus_GPa": null, "poisson_ratio": null, "elastically_stable": null, "elastic_constants_GPa": null, "density_g_per_cm3": 5.68}, "structure": {"cell": {"a": 5.29, "c": 25.536}, "sites": [["La", "3a", 0, 0, 0], ["Y", "3b", 0, 0, 0.5], ["Y", "6c", 0, 0, 0.2491], ["Al", "6c", 0, 0, 0.1258], ["Al", "6c", 0, 0, 0.3757], ["O", "9d", 0.4523, 0, 0], ["O", "9e", 0.4273, 0, 0.5], ["O", "18f", 0.0031, 0.5731, 0.2485]], "relaxed_in": "r²SCAN", "starting_structure": "a guess, made by putting other elements into another crystal's structure, and relaxing or resizing it with learned potentials"}, "ground_state": {"method": "r²SCAN", "program": "dft", "energy_above_hull_meV_per_atom": 30, "magnetic_order": "none"}, "notes_on_the_results": {"notes": ["A strain of about 1% moves atoms by up to 0.21 Å, too far for the stresses to be taken as linear in it, so there are no reliable elastic constants. The crystal is very soft along that motion, or unstable. Atoms of the site O1, counting that element's sites in the structure's order, move furthest, one of them roughly along [221], under the strain ε₁ = −0.3%, ε₂ = −0.8%, ε₆ = −0.9% (x along a and y in the plane of a and b).", "A linear fit to the stresses all the same gives, in GPa, C₁₁ = 395, C₁₂ = 126, C₁₃ = 118, C₃₃ = 407, C₄₄ = 108, C₁₄ = −10.8 (atoms relaxed under strains of about 1%, x along a and y in the plane of a and b). Hill's mean of those gives a bulk modulus of 213 GPa and a shear modulus of 125 GPa. These numbers may be far off, and don't count as results."]}, "run_times": {"this_property": ["r²SCAN relaxation in a fixed cell for the elastic constants, 4 runs (20 atoms, 108 k-points): from 21 s (6 steps) to 49 s (8 steps) on 16 vCPUs (AMD EPYC), summing to 2.0 min."]}}